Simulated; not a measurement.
{"formula": "ScAs3S6", "space_group": "P2_1/m", "property": "Seebeck coefficient against doping and temperature", "of": {"carriers": "holes"}, "method": {"name": "Boltzmann equation at a constant relaxation time, on r²SCAN's bands with spin–orbit coupling and without rVV10", "program": "The DFT code and BoltzTraP2 26.3.1", "known_error": "In our tests on 18 doped crystals with gaps under 1 eV in r²SCAN, it missed 76 measured coefficients by 24 μV/K in the median, and nine in ten by under 100. Our checks add no k-points between the lines that a note describes, so a value can occasionally be off by several times what they show, above all where many bands cross near an edge, as in a supercell."}, "notes": ["Each mass is that of one parabolic band with as many holes and the same conductivity or Seebeck coefficient. Those are of the holes alone, and count the undoped crystal's own among them.", "While one sign of carrier conducts, the coefficient depends on how the relaxation time changes with energy, and not on its length. The second set of values has scattering in proportion to the density of states, which in doped crystals missed measurements by more, nearly always falling short, and sometimes had the wrong sign.", "The highest power factor is sought among the dopings of 10¹⁷ to 10²¹ per cm³ that give the coefficient the carriers' own sign, and leave the Fermi level within 0.5 eV of the gap.", "Doping only moves the Fermi level in the static crystal's bands, which is crude at 10²¹ per cm³. Phonon drag and polarons are left out, and whether the crystal can be so doped or so heated isn't calculated."], "caution": "Some of these results are doubtful; see the notes after them.", "values": {"net_doping_per_cm3": [1e+18, 1e+19, 1e+20, 1e+21], "seebeck_coefficient_microvolt_per_K": {"300 K": [557, 360, 169, 13], "600 K": [602, 422, 224, 31], "900 K": [-83, 397, 251, 52]}, "seebeck_coefficient_with_scattering_by_density_of_states_microvolt_per_K": {"300 K": [530, 333, 150, 46], "600 K": [588, 422, 230, 65], "900 K": [-171, 390, 269, 68]}, "seebeck_coefficient_by_axis_microvolt_per_K": {"best conducting": {"300 K": [575, 378, 188, 28], "600 K": [617, 447, 250, 48], "900 K": [-175, 401, 276, 66]}, "second": {"300 K": [522, 324, 130, -64], "600 K": [569, 377, 185, -61], "900 K": [198, 390, 212, -24]}, "third": {"300 K": [587, 389, 186, -82], "600 K": [602, 410, 197, -85], "900 K": [208, 386, 197, -44]}}, "conductivity_over_relaxation_time_1e18_per_ohm_m_s": {"300 K": [0.022, 0.22, 2.1, 15], "600 K": [0.02, 0.2, 2.0, 15], "900 K": [0.081, 0.2, 1.8, 14]}, "conductivity_over_relaxation_time_by_axis_1e18_per_ohm_m_s": {"best conducting": {"300 K": [0.031, 0.31, 3.2, 39], "600 K": [0.034, 0.33, 3.4, 38], "900 K": [0.18, 0.37, 3.5, 37]}, "second": {"300 K": [0.025, 0.24, 2.1, 5.3], "600 K": [0.016, 0.16, 1.4, 4.6], "900 K": [0.034, 0.12, 1.1, 4.3]}, "third": {"300 K": [0.011, 0.11, 1.2, 1.8], "600 K": [0.011, 0.11, 1.1, 1.8], "900 K": [0.025, 0.092, 0.82, 1.9]}}, "undoped_seebeck_coefficient_microvolt_per_K": {"600 K": -351, "900 K": -253}, "undoped_seebeck_coefficient_with_scattering_by_density_of_states_microvolt_per_K": {"600 K": -490, "900 K": -312}, "undoped_seebeck_coefficient_by_axis_microvolt_per_K": {"best conducting": {"600 K": -478, "900 K": -327}, "second": {"600 K": 70, "900 K": 31}, "third": {"600 K": 27, "900 K": 53}}, "undoped_conductivity_over_relaxation_time_1e18_per_ohm_m_s": {"600 K": 0.0047, "900 K": 0.089}, "undoped_conductivity_over_relaxation_time_by_axis_1e18_per_ohm_m_s": {"best conducting": {"600 K": 0.011, "900 K": 0.21}, "second": {"600 K": 0.0019, "900 K": 0.031}, "third": {"600 K": 0.0015, "900 K": 0.023}}, "undoped_carriers_of_each_sign_per_cm3": {"600 K": 6.5e+16, "900 K": 1.3e+18}, "fermi_level_below_the_valence_band_top_eV": {"300 K": [-0.11, -0.05, 0.02, 0.25], "600 K": [-0.27, -0.14, -0.01, 0.26], "900 K": [-0.38, -0.25, -0.07, 0.26]}, "conductivity_mass_in_electron_masses": {"300 K": [1.3, 1.3, 1.3, 1.8], "600 K": [1.4, 1.4, 1.4, 1.9], "900 K": [1.5, 1.5, 1.6, 2.0]}, "seebeck_mass_in_electron_masses": {"300 K": [1.6, 1.6, 1.6, 0.44], "600 K": [1.3, 1.3, 1.3, 0.52], "900 K": [1.1, 1.1, 1.1, 0.59]}, "highest_power_factor_over_relaxation_time_1e10_W_per_m_K2_s": {"300 K": 6.1, "600 K": 10, "900 K": 13}, "doping_at_that_power_factor_per_cm3": {"300 K": 1e+20, "600 K": 2e+20, "900 K": 2e+20}, "seebeck_coefficient_at_that_power_factor_microvolt_per_K": {"300 K": 163, "600 K": 178, "900 K": 184}, "gap_of_these_bands_eV": 0.77}, "structure": {"cell": {"a": 10.921, "b": 3.531, "c": 11.407, "beta": 101.94}, "sites": [["Sc", "2e", 0.1827, 0.25, 0.0266], ["As", "2e", 0.3308, 0.25, 0.426], ["As", "2e", 0.6021, 0.25, 0.1546], ["As", "2e", 0.9607, 0.25, 0.72], ["S", "2e", 0.1191, 0.25, 0.4318], ["S", "2e", 0.2558, 0.25, 0.7905], ["S", "2e", 0.6226, 0.25, 0.4379], ["S", "2e", 0.6296, 0.25, 0.9642], ["S", "2e", 0.7835, 0.25, 0.7922], ["S", "2e", 0.9636, 0.25, 0.1042]], "relaxed_in": "r²SCAN+rVV10", "starting_structure": "a guess, made by putting other elements into a known structure and scaling its cell"}, "ground_state": {"method": "r²SCAN+rVV10", "program": "dft", "energy_above_hull_meV_per_atom": 63, "magnetic_order": "none"}, "notes_on_the_results": {"notes": ["The undoped crystal's own electrons and holes change the coefficient by 10 μV/K or more up to 10¹⁸ per cm³ at 600 K and up to 10¹⁹ at 900 K, and the second set's often at heavier doping and lower temperature too. Those values, of which some even have their sign reversed, hang on the gap, and on giving electrons and holes the same relaxation time. r²SCAN usually makes a gap too narrow. HSE06 gives these bands a gap of 1.25 eV.", "The bands have a gap of 0.77 eV, against a gap of 0.78 eV without spin–orbit coupling.", "Within 0.3 eV of their top, the valence bands have maxima at Γ (one valley).", "The sums count the calculated bands' states within 1.2 eV of the band edges, with BoltzTraP2's limit on the Fermi function's argument (fd._FD_XMAX) set to 60. For the second set, our script finds the mean squared velocity at each energy in bins of 0.005 meV, on up to eight randomly shifted k-meshes.", "BoltzTraP2 interpolated the bands from 1,488 k-points that symmetry leaves distinct, and misses further points near the edges by about 1 meV. The crystal's lattice planes lie up to 11.2 Å apart, so each k-point near a band edge was put on a line of 16 across the zone, at right angles to those planes. As a check, the sums were repeated with lines of half as many, and with a Fourier series that is smoother from one line to the next, each time with other random shifts. That changes the given tables of Seebeck coefficients and conductivities by 1% or less, with a coefficient's size taken as at least 86 μV/K and at most 500.", "The undoped values hang on the gap, and the coefficient above all on the assumption that electrons and holes have the same relaxation time. At 600 K they hold only for a perfect crystal, since a real one's defects can outnumber so few carriers. At 300 K so few carriers cross the gap that they aren't given.", "The values without an axis are for grains of all orientations side by side. In so low a symmetry the axes are the conductivity's principal ones, which are found anew at each doping and temperature. It can conduct under 5% as well along the third as it does at best, so the coefficient there is of little use, and a few carriers of the other sign can set it.", "The remaining notes are on the crystal's structure and ground state.", "At its size, the gap in r²SCAN+rVV10 is typically 20 to 40% too narrow, by our tests, and can be under half the real one."]}, "run_times": {"this_property": ["r²SCAN single point (20 atoms, 24 k-points): 11 s on 4 vCPUs (AMD EPYC).", "r²SCAN single point (20 atoms, 96 k-points): 8 s on 16 vCPUs (AMD EPYC).", "r²SCAN single point with band energies, 3 runs (20 atoms, 56 k-points): from 7 s (bands at 12 k-points) to 19 s (bands at 111 k-points) on 16 vCPUs (AMD EPYC), summing to 34 s.", "r²SCAN+SOC single point with band energies, 4 runs (20 atoms, 40 k-points): from 19 s (bands at 9 k-points) to 2.2 min (bands at 196 k-points) on 16 vCPUs (AMD EPYC), summing to 3.9 min.", "r²SCAN+SOC single point with band energies, 6 runs (20 atoms, 40 k-points): from 1.8 min (bands at 201 k-points) to 6.6 min (bands at 202 k-points) on 16 vCPUs (Intel Xeon), summing to 21 min.", "BoltzTraP2, band interpolation and Boltzmann transport, 3 runs (20 atoms, 17 bands): from 36 s to 54 s (both of those: 1,488 irreducible k-points) on 4 vCPUs (Intel Xeon), summing to 2.1 min.", "BoltzTraP2, band interpolation and search for valleys (20 atoms, 17 bands, 285 irreducible k-points): 6 s on 4 vCPUs (Intel Xeon).", "Together these used 7.0 vCPU-hours."]}}